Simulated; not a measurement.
{"series": "Local modes of P_i(-1) across hosts", "what_changes": "the host", "about": "These values are gathered from the members' own records, and the series may have further members that aren't given here. A pair of members is compared in the methods that have both. The methods disagree on it if two put it in opposite orders, each by more than any stated margin, and it's otherwise too close to tell if one is within that margin. Signs are counted likewise. A percentage is null where the mean size is within the margin. Agreement between methods doesn't show that they're right.", "quantities": [{"quantity": "the harmonic wavenumber of the highest local vibrational mode of the defect's light atoms and their neighbours, in cm⁻¹", "methods_and_checks": ["Plane-wave PAW DFT in VASP, by finite displacements, in cells of 64 to 224 sites. Each method relaxes the defect itself, on one fixed lattice. A mode counts as local only outside the host's phonon bands, so a defect with none may still vibrate faster than one whose mode lies in a gap between them. Another method's value is for the mode that is highest in r²SCAN, though it may not be that method's own highest. It's r²SCAN's value times their ratio, which may be from a smaller cell or fewer k-points. A small v is a vacancy. For modes of heavier atoms, r²SCAN passed a check against 45 measured lines in semiconductors, with none in an oxide. It found no mode for one. Its harmonic values of the rest were 2.0% off on average and 9% at worst, and its changes between defects in one host were 8% off, with the right sign in 269 of the 270 that were over 3%. HSE06 was about 2% off, and PBEsol and RPBE 3 to 4% too low."], "members": [{"member": "zinc-blende GaP", "note": "In r²SCAN it lies 36% above the host's phonon bands. The light atom with the largest share is P (48%), which is nearest to P at 2.12 Å and Ga at 2.24 Å.", "r²SCAN": 542.0, "HSE06": 541.0}, {"member": "zinc-blende InP", "note": "In r²SCAN it lies 42% above the host's phonon bands. The light atom with the largest share is P (49%), which is nearest to P at 2.17 Å and In at 2.44 Å. It's sensitive to the cell's size.", "r²SCAN": 486.0, "PBEsol": 453.0, "RPBE": 459.0}]}]}